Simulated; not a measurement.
{"formula": "Ba6AsPo2I3", "space_group": "C2/m", "property": "plasma frequency and Fermi velocity", "method": {"name": "r²SCAN+rVV10", "program": "The DFT code and BoltzTraP2 26.3.1", "known_error": "In our tests on 28 metals, its plasma frequencies missed the measured ones by 13% in the median and were mostly too high, most of all in the magnets Fe and FeSn, at 1.7 and 2.6 times the measured."}, "notes": ["BoltzTraP2 interpolated the bands from 336 irreducible k-points. The sums over the Fermi surface are at 300 K, without spin–orbit coupling. The plasma frequency is Drude's, unscreened. All electrons are taken to have one mean free path λ, which isn't calculated. Correlations that make electrons heavier are left out.", "The remaining notes are on the crystal's structure and ground state.", "Nearly all the compounds of Po from which the hull is built are copies of like elements' compounds, so a missing competing phase is likelier than usual."], "values": {"plasma_frequency_eV": 2.86, "rms_fermi_velocity_1e5_m_per_s": 5.94, "resistivity_times_mean_free_path_1e-16_ohm_m2": 36.5, "lowest_plasma_frequency_eV": 2.74, "highest_plasma_frequency_eV": 2.93, "resistivity_times_mean_free_path_along_best_axis_1e-16_ohm_m2": 35.1, "resistivity_times_mean_free_path_along_worst_axis_1e-16_ohm_m2": 39.2}, "structure": {"cell": {"a": 8.609, "b": 14.875, "c": 8.498, "beta": 109.66}, "sites": [["Ba", "4i", 0.2337, 0, 0.7679], ["Ba", "8j", 0.2314, 0.1562, 0.2271], ["As", "2a", 0, 0, 0], ["Po", "4g", 0, 0.3345, 0], ["I", "2d", 0, 0.5, 0.5], ["I", "4h", 0, 0.1743, 0.5]], "relaxed_in": "r²SCAN+rVV10", "starting_structure": "a guess, made by putting other elements into another crystal's structure, with its cell estimated from like compounds, by learned potentials and a fit to DFT's volumes"}, "ground_state": {"method": "r²SCAN+rVV10", "program": "dft", "energy_above_hull_meV_per_atom": 2, "magnetic_order": "none"}, "notes_on_the_results": {"notes": ["The plasma frequency is 2.93 eV at 17° from a, 2.91 along b and 2.74 at 17° from the normal to the ab plane, with a root mean square of 2.86. On their own k-mesh, these sums have 0.38 states per eV and atom at the Fermi level.", "The resistivity times λ is 35.1 × 10⁻¹⁶ Ω m² along b, 35.5 at 4° from a and 39.2 at 4° from the normal to the ab plane, with a harmonic mean of 36.5."]}, "run_times": {"this_property": ["r²SCAN+rVV10 single point with band energies, 5 runs (12 atoms, 96 k-points): from 39 s (bands at 140 k-points) to 2.3 min (bands at 320 k-points) on 16 vCPUs, summing to 7.0 min.", "BoltzTraP2, band interpolation and Boltzmann transport, 3 runs (12 atoms, 5 bands): from 3 s (140 irreducible k-points) to 5 s (336 irreducible k-points) on 4 vCPUs (AMD EPYC), summing to 12 s.", "Together these used 1.9 vCPU-hours."]}}